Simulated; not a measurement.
{"formula": "LiLuF4", "space_group": "I4_1/a", "property": "relaxed structure and ground state", "method": {"name": "rev-vdW-DF2", "program": "VASP 6.6.1", "in_general": "The crystal is relaxed with density functional theory in VASP, a plane-wave PAW code, using rev-vdW-DF2, a nonlocal van der Waals functional, with spin. DFT starts from a learned potential's guess (PET-MAD or PET-OMat) where that lies near the starting structure, and from the starting structure too where the guess goes far. A few collinear magnetic orders are tried wherever a moment survives, and the relaxation keeps the starting symmetry unless such an order lowers it. All this is at 0 K, for perfectly ordered crystals, without zero-point energy, spin–orbit coupling or a Hubbard U. VASP gives the energies, forces and stresses, and our own optimiser moves the atoms and the cell, with the stress corrected for the finite cutoff."}, "structure": {"origin_choice": 2, "cell": {"a": 5.147, "c": 10.584}, "sites": [["Li", "4a", 0, 0.25, 0.125], ["Lu", "4b", 0, 0.25, 0.625], ["F", "16f", 0.167, 0.0328, 0.7941]], "relaxed_in": "rev-vdW-DF2", "starting_structure": "a guess, made by putting other elements into another crystal's structure, and relaxing or resizing it with learned potentials", "before_relaxation": {"space_group": "I4_1/a", "origin_choice": 2, "cell": {"a": 5.132, "c": 10.507}, "sites": [["Li", "4a", 0, 0.25, 0.125], ["Lu", "4b", 0, 0.25, 0.625], ["F", "16f", 0.1673, 0.0328, 0.7937]]}}, "values": {"volume_Å3_per_atom": 11.68, "density_g_per_cm3": 6.11, "formation_energy_eV_per_atom": -3.829, "band_gap_eV": 7.31, "least_direct_gap_eV": 7.37, "magnetic_order": "none"}, "notes_on_the_results": {"notes": ["Relaxed LiLuF₄: space group I4_1/a, 12 atoms in the primitive cell, 11.68 Å³ per atom, 6.11 g/cm³", "Neighbours: Li has 4 F at 1.89 Å [LiF₄ tetrahedron, angles 102 to 126°]. Lu has 8 F (4 at 2.22 and 4 at 2.28 Å) [LuF₈ triangular dodecahedron]. F has 1 Li at 1.89 Å and 2 Lu at 2.22 and 2.28 Å. The shortest Li–Lu distance is 3.64 Å, Li–Li 3.69 Å and Lu–Lu 3.69 Å.", "Formation energy: −3.829 eV per atom, from bcc Li (space group Im-3m), hcp Lu (space group P6_3/mmc) and F₂ molecules.", "Magnetism: no moments survive from a start with parallel spins.", "Band gap (rev-vdW-DF2): 7.31 eV, indirect, from a point near k = (0.27, 0.21, 0.96) to Γ. The least direct gap is 7.37 eV, at Γ. Here k is in the reciprocal axes of the conventional cell."]}, "run_times": {"this_calculation": ["The learned potential PET-MAD, first guess at the structure, which DFT may not use (12 atoms): 15 s on 4 vCPUs (Intel Xeon).", "VASP, rev-vdW-DF2 single point, 2 runs (12 atoms): 56 s (32 k-points, spin-polarised, light settings) and 71 s (128 k-points) on 16 vCPUs (AMD EPYC).", "The learned potential PET-OMat, finite-difference Hessian to precondition DFT's relaxation (12 atoms): 9 s on 4 vCPUs (Intel Xeon).", "VASP, rev-vdW-DF2 relaxation (12 atoms, 32 k-points, 3 steps): 2.0 min on 16 vCPUs (AMD EPYC).", "VASP, rev-vdW-DF2 single point with band energies (12 atoms, 75 k-points, bands at 99 k-points): 2.0 min on 16 vCPUs (AMD EPYC).", "Together these used 1.7 vCPU-hours."]}}